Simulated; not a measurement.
{"film": "amorphous Ga–Zn oxide (Ga:Zn = 1:1)", "defect": "one added F", "series": "Added F atoms in amorphous Ga–Zn oxide (Ga:Zn = 1:1), from site to site", "method": "Plane-wave PAW DFT in our DFT code, at the one k-point (¼, ¼, ¼) and at the film's own fixed lattice. r²SCAN found the structures, with the middle of a smooth cutoff at 330 eV in the searches and then at 540 eV. HSE06, DD-PBE0 and HISS are single points at those structures, at 510 eV. DD-PBE0 has 1/ε∞ = 0.306 of exact exchange, by the film's calculated ε∞, and HISS is a double range-separated hybrid. An even number of electrons was relaxed without spin, and then tested for a lower magnetic state in r²SCAN, but not in the hybrids. \"HSE06, relaxed\" is no single point, but has each structure converged again in HSE06. At each charge DFT relaxed starting structures about the site. Where a first round of those gave a form of the wanted sort, with an even number of electrons, a learned potential proposed more. The lowest form of that sort was taken, which needn't be the lowest in the cell. Where hops were searched, it then settled, step by step, into any lower minimum that it reaches with its charge kept, either over less than 0.2 eV or, if that minimum is no hop away, by a way no higher than its lowest hop. The film wasn't annealed about it. Only the ion F⁻ was searched, between the film's atoms or in the place of an O that it pushes out. The first starts lay within about 3.5 Å of the chosen O, and were followed wherever they relaxed to. A hop moves the defect by over 1.5 Å, or changes which anions are bonded to each other. It keeps its charge all the way, and in r²SCAN has a barrier back of at least 0.15 eV. Ways on which the charge leaves for a band weren't aimed at, and don't count. A move of under 2.5 Å counts only if the ion both loses a metal and gains one. Changing places with an O was hardly searched. A hop may only cross the void that it's in, and leaving that can take several times as much, so the lowest doesn't show how mobile it is. A hop's barrier is r²SCAN's highest saddle over the start, with no zero-point energy or correction for images. Where it has several, those within 0.1 eV of that one were tested too, and some lower ones, as where its prefactor is large. Its rate adds the waiting time over any of them that lengthens the wait by a quarter or more in some method. An untested one may still be the slowest. A rate is along that one way, and counts no time in any minimum but the start. A hop's end may fall further. A single hop may be undone, so these aren't the activation energies of diffusion. Climbing-image nudged elastic bands (NEBs) ran towards the likeliest neighbouring minima. A saddle was sought at each hump, and any that converged was relaxed down both sides, until saddles, or NEBs with no hump, joined the two ends, or a few rounds had run. The lowest hops found are given, with each sort of end in turn. Rates are from harmonic transition-state theory with quantum modes and no thermal expansion, times Skodje and Truhlar's tunnelling factor for a parabolic barrier. A prefactor is one saddle's rate divided by exp(−barrier/kT), so it includes the zero-point energy, which the barrier leaves out. Every method's rate has r²SCAN's prefactor, in which any other mode within 15 cm⁻¹ of zero counts as 15. The modes are the whole cell's, at the lower cutoff. Structures and charges are r²SCAN's. A way that was still unjoined after a few rounds of NEBs was dropped, unless those put it under every joined hop, in which case more were run. In, Ga and Zn count as bonded to O, F or N within 2.65, 2.35 and 2.5 Å, and to Cl within 0.35 more. Two anions are bonded within 2.1 Å, or 2.3 with Cl. A metal's count of O leaves out an added O₂. Its bond to O is broken or made if it passes that length by 0.15 Å on both sides.", "film's_making": "The film is modelled by 8 cubic, periodic and stoichiometric cells of 162 atoms, with no surface and no hydrogen of their own. A learned potential cooled each from a melt, at 10 K/ps from 1,900 to 700 K, at no pressure. r²SCAN relaxed the cells to zero pressure, though a cube keeps a shear stress of about 1 GPa, and aged them: it put a vacancy (neutral, and +2) or a proton at each O, or a hydride beside each metal atom, relaxed, undid that and relaxed again, and kept any form that was over 0.04 eV lower with no O–O or metal–metal bond. A wider search can still find lower ones. A sputtered or ALD film isn't made so, and its structure may differ.", "known_errors": "At 14 sites of seven such defects in two compositions, r²SCAN's search was repeated with about twice the starts and paths. Two, of F and Cl in an O's place, found lower starts and hadn't ended. Of the others' 14 lowest barriers, eight stayed within 0.05 eV, and six fell, by 3 to 23%, so a lower hop is often missed. Converged again in cells four times as large, in r²SCAN at the lower cutoff, 13 barriers moved by 0.06 eV (root mean square; 4% of their mean), and one of them by about 20%. Another, which moves 26 atoms, didn't converge there. At the same structures, 94 r²SCAN barriers, none of them O₂'s, differed in VASP by 0.05 eV (root mean square; 4% of their mean), and the oxide ion's by 9%. Against the RPA at the same structures, 131 barriers of F, Cl, N₂ and the oxide ion differed by 8% in r²SCAN, 4% in HSE06, 5% in DD-PBE0 and 14% in HISS (root mean squares, over their mean of 1.3 eV). These defects' prefactors weren't tested, and nor was the harmonic approximation.", "lab_check": "We know of no measured barrier or rate that is surely this defect's, so these values are unchecked.", "cell": {"atoms": "Ga36 Zn36 O90", "side_Å": 12.64, "film's_density_g/cm³": 5.17}, "site": "cell 4, site 148, an O that was chosen at random, apart from its cell's others", "charges": [{"charge": "−1", "start": {"it_is": "a fluoride ion", "its_anions": [{"atom": "F", "its_metals_(and_how_many_O_each_has)": "Zn at 2.06 Å (3 O), Zn at 2.09 Å (4 O), Zn at 2.28 Å (4 O)", "Bader_charge_e": -0.8}]}, "search": "42 relaxations at neighbouring places, 40 NEBs and 43 saddles, some of which may be the same", "hops": [{"hop": "F moves to another place", "its_move_Å": 5.09, "its_metals": {"kept": "none", "lost": "Zn3", "gained": "GaZn"}, "saddles_on_the_way": 6, "film's_change": {"furthest_move": "F by 5.09 Å", "move_over_0.5_Å": "1 F, 5 O and 2 Zn", "bonds_broken": "5 Zn–O", "bonds_made": "4 Zn–O"}, "saddle": {"its_unstable_mode_moves_most": "F", "its_anions": [{"atom": "F", "its_metals_(and_how_many_O_each_has)": "Ga at 1.82 Å (4 O)", "Bader_charge_e": -0.8}], "atoms_within_3.5_Å_of_the_moving_F_xyz": "F 0.00 0.00 0.00; Ga -0.73 -0.24 1.65; O 0.46 0.79 -2.44; O -0.12 -2.06 1.69; O -1.71 1.39 1.68; O -2.55 0.51 -1.01; Ga -1.34 0.82 -2.38; O 0.72 0.08 2.84; Zn 1.37 2.21 -1.66; O 2.54 -1.40 -1.10; Zn 1.33 -2.82 -0.28; Ga 1.61 -1.63 2.36; Zn 2.05 -0.21 -2.72", "imaginary_wavenumber_cm⁻¹": 48}, "end": {"it_is": "a fluoride ion", "its_anions": [{"atom": "F", "its_metals_(and_how_many_O_each_has)": "Ga at 1.89 Å (4 O), Zn at 2.29 Å (4 O)", "Bader_charge_e": -0.79}]}, "end_over_the_start_eV": {"r²SCAN": 0.54, "HSE06": 0.48, "DD-PBE0": 0.41, "HISS": 0.3, "HSE06, relaxed": 0.49}, "barrier_eV": {"r²SCAN": 0.71, "HSE06": 0.65, "DD-PBE0": 0.59, "HISS": 0.51, "HSE06, relaxed": 0.65}, "barrier's_range_across_methods": {"eV": 0.2, "percent_of_their_mean": 32}, "zero-point_change_eV": 0.1, "rates": {"100 °C": {"prefactor_THz": 0.018, "log10_of_the_rate_per_second": {"r²SCAN": 0.7, "HSE06": 1.5, "DD-PBE0": 2.3, "HISS": 3.4, "HSE06, relaxed": 1.5}, "range_in_decades": 2.7}, "250 °C": {"prefactor_THz": 0.028, "log10_of_the_rate_per_second": {"r²SCAN": 3.6, "HSE06": 4.2, "DD-PBE0": 4.8, "HISS": 5.6, "HSE06, relaxed": 4.2}, "range_in_decades": 1.9}, "400 °C": {"prefactor_THz": 0.034, "log10_of_the_rate_per_second": {"r²SCAN": 5.2, "HSE06": 5.7, "DD-PBE0": 6.1, "HISS": 6.7, "HSE06, relaxed": 5.7}, "range_in_decades": 1.5}}}, {"hop": "F changes places with an O", "its_move_Å": 3.31, "its_metals": {"kept": "Zn", "lost": "Zn2", "gained": "Zn2"}, "saddles_on_the_way": 6, "film's_change": {"furthest_move": "F by 3.31 Å", "move_over_0.5_Å": "1 F and 4 O", "bonds_broken": "4 Zn–O", "bonds_made": "1 Ga–O and 2 Zn–O"}, "saddle": {"its_unstable_mode_moves_most": "F", "its_anions": [{"atom": "F", "its_metals_(and_how_many_O_each_has)": "Zn at 2.04 Å (3 O), Zn at 2.10 Å (5 O)", "Bader_charge_e": -0.82}], "atoms_within_3.5_Å_of_the_moving_F_xyz": "F 0.00 0.00 0.00; Zn 1.62 -0.04 -1.24; Zn -0.66 1.08 1.67; O -1.56 -0.77 1.87; O 0.75 -1.54 -2.01; Ga -1.05 -1.35 -2.12; O -2.44 1.32 0.48; O 2.24 1.60 -0.61; Ga -0.55 -2.27 1.69; O -2.21 -1.77 -0.70; O 1.18 1.06 2.50; Ga -2.96 -0.43 0.50; Zn 0.91 2.45 -1.84; Zn 2.31 1.98 1.25; O -1.52 0.22 -2.97; O -0.57 3.18 0.92", "imaginary_wavenumber_cm⁻¹": 78}, "end": {"it_is": "a fluoride ion", "its_anions": [{"atom": "F", "its_metals_(and_how_many_O_each_has)": "Zn at 2.00 Å (3 O), Zn at 2.01 Å (3 O), Zn at 2.31 Å (4 O)", "Bader_charge_e": -0.8}]}, "end_over_the_start_eV": {"r²SCAN": 0.24, "HSE06": 0.32, "DD-PBE0": 0.38, "HISS": 0.47, "HSE06, relaxed": 0.33}, "barrier_eV": {"r²SCAN": 0.73, "HSE06": 0.79, "DD-PBE0": 0.81, "HISS": 0.88, "HSE06, relaxed": 0.79}, "barrier's_range_across_methods": {"eV": 0.15, "percent_of_their_mean": 19}, "zero-point_change_eV": 0.0, "rates": {"100 °C": {"prefactor_THz": 0.59, "log10_of_the_rate_per_second": {"r²SCAN": 1.9, "HSE06": 1.1, "DD-PBE0": 0.8, "HISS": -0.2, "HSE06, relaxed": 1.1}, "range_in_decades": 2.0}, "250 °C": {"prefactor_THz": 0.58, "log10_of_the_rate_per_second": {"r²SCAN": 4.7, "HSE06": 4.1, "DD-PBE0": 3.9, "HISS": 3.2, "HSE06, relaxed": 4.1}, "range_in_decades": 1.5}, "400 °C": {"prefactor_THz": 0.58, "log10_of_the_rate_per_second": {"r²SCAN": 6.3, "HSE06": 5.8, "DD-PBE0": 5.7, "HISS": 5.1, "HSE06, relaxed": 5.8}, "range_in_decades": 1.1}}}], "barriers_of_the_other_hops_that_were_found,_in_r²SCAN_at_the_lower_cutoff_eV": [0.77, 0.99, 1.1, 1.25], "notes": ["It also shifts to and from a neighbouring place, over less than 0.2 eV and with too low a barrier back to count as a hop."]}], "note_on_the_runs": "A run of rough relaxations has up to four, with the time of all and the steps of the longest.", "run_times": ["rough r²SCAN relaxations of a search, in our DFT code, 12 runs (163 atoms): 105 to 626 s each on 4 vCPUs (AMD EPYC, AMD EPYC 9755, Intel Xeon).", "rough r²SCAN bands, with their saddles and descents, in our DFT code, 40 runs (163 atoms): 203 to 3,659 s each on 4 vCPUs (AMD EPYC, AMD EPYC 9755, Intel Xeon).", "r²SCAN saddle search and single point, in our DFT code, 2 runs (163 atoms): 235 to 259 s each on 8 vCPUs (AMD EPYC, AMD EPYC 9755).", "single points in HSE06, DD-PBE0, HISS, with the search for lower states, in our DFT code, 4 runs (163 atoms): 37 s each on one H100.", "HSE06 saddle search and single point, in our DFT code, 2 runs (163 atoms): 26 to 28 s each on one H100.", "r²SCAN relaxation and single point, in our DFT code, 2 runs (163 atoms): 193 to 213 s each on 8 vCPUs (AMD EPYC, AMD EPYC 9755).", "HSE06 relaxation and single point, in our DFT code, 2 runs (163 atoms): 21 to 28 s each on one H100.", "the whole cell's rough r²SCAN force constants, by finite differences, in our DFT code, 3 runs (163 atoms): 194 to 228 s each on one H100."]}